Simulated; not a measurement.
{"material": "Fm-3m Cs₂SnCl₆(110) on Ia-3 Lu₂O₃(110)", "family": "junctions of semiconductors and insulators", "design": {"substrate": "Lu2O3", "film": "Cs2SnCl6", "fit": 1}, "method": "One abrupt interface between two stoichiometric slabs in vacuum, at 0 K, with the film strained to the substrate. Indices are on the axes of each space group's standard setting. Each crystal was relaxed beforehand in r²SCAN+rVV10 in VASP. The learned potential PET-MAD ranked its faces and endings, and with D3 chose the arrangement, and but for magnetic metals and some other magnets set the film's thinning and inner displacements and each slab's far face, which DFT holds as they are. r²SCAN+rVV10 in our DFT code (PAW, 480 eV, dipole correction) relaxed up to 6 Å on each side of the interface, and the same atoms of each slab alone, for up to three pairs of endings. The values are those of the pair with the highest work of separation less the cost of its two cuts, which is the potential's less what the bare slabs gain in DFT. Band edges are those of the unstrained bulk crystals in HSE06, plus any spin–orbit shift from r²SCAN in VASP, lined up by the atoms' potentials in each slab's middle, and followed to the interface along any field there.", "check_against_measurements": {"summary": "The valence offsets were compared with published measurements on 103 pairs, whatever face was measured, and the conduction offsets on 40, many of them derived from measured gaps. They were 0.91 and 0.93 eV off (root mean square). Half of the valence offsets were within 0.38 eV, but 19 missed by over 1 eV, and the worst by 3.9 eV. Sorted afterwards, those with a face that is said to be made neutral by a partly filled plane, or with a warning of a field, did no better than predicting no change, and those with a gap of over 6 eV were about 1.2 eV off. The work and the dipole are unchecked. About a fifth of the library was added after this comparison: most of its magnets, ordered alloys and semimetals, every crystal of over 24 atoms, and those with Pr, Nd or a noble gas.", "properties": {"valence offset": {"bar": "missed, with a mean error in a change of 0.92 eV, against a bar of 0.35 and 1.76 for predicting no change", "least_change_taken_as_resolved": "0.95 eV"}, "conduction offset": {"bar": "missed, with a mean error in a change of 0.70 eV, against a bar of 0.35 and 1.42 for predicting no change", "least_change_taken_as_resolved": "0.95 eV"}}}, "warnings": ["The 4f electrons of Lu are held in the core, as for a trivalent atom, by pslibrary's PAW files with an added f projector that was set by agreement with VASP.", "Only those faces of Lu₂O₃ that have small cells were tried, so it may have one of lower energy.", "Nothing tests how far the two crystals would react in time, or whether this interface could be grown. Other faces, endings or oxygen contents can give very different values."], "caution": "Some of these results are doubtful; see the notes after them.", "substrate": {"formula": "Lu2O3", "space_group": "Ia-3", "face": "(110)", "cells_in_the_ending": 1, "outer_planes_before_relaxing": "Lu₃O₃, LuO₃ at 0.4 Å, LuO₃ at 1.8 Å, Lu₃O₂ at 2.2 Å", "on_the_relaxed_bare_face": "each element's outermost atom lies at a depth of 0.0 Å for O and 0.1 Å for Lu", "hse06_gap_eV": 5.72, "r2scan_rvv10_gap_without_spin_orbit_coupling_eV": 4.64, "spin_orbit_coupling_included": true, "bare_ionisation_energy_eV": 6.0, "bare_electron_affinity_eV": 0.29}, "film": {"formula": "Cs2SnCl6", "space_group": "Fm-3m", "face": "(110)", "cells_in_the_ending": 1, "outer_planes_before_relaxing": "Cl₂, Cs₂SnCl₂ at 1.7 Å (the cut goes through a plane of Cl₄, and leaves it partly filled, with Cl₂)", "on_the_relaxed_bare_face": "each element's outermost atom lies at a depth of 0.0 Å for Cl, 1.7 Å for Sn and 1.8 Å for Cs", "note": "The lattice lengths are the unstrained crystal's, and the bare levels the strained film's.", "hse06_gap_eV": 3.92, "r2scan_rvv10_gap_without_spin_orbit_coupling_eV": 3.06, "spin_orbit_coupling_included": true, "bare_ionisation_energy_eV": 8.21, "bare_electron_affinity_eV": 4.3}, "fit": "2 cells of Cs₂SnCl₆(110) on 2 of Lu₂O₃(110), with [001] along [001], in 148.3 Å² and 290 atoms; the film is strained by −0.5% and −0.5% in the plane and +0.5% along its normal", "values": {"valence_offset_eV": -1.9, "conduction_offset_eV": -3.69, "work_of_separation_J_per_m2": 0.33, "shortest_distance_across_A": 2.67, "interface_dipole_eV": 0.31, "alignment": "staggered (type II), with the lower conduction edge in Cs₂SnCl₆ and the higher valence edge in Lu₂O₃"}, "standard_errors": {"work_of_separation_J_per_m2": 0.01, "valence_offset_eV": 0.05, "conduction_offset_eV": 0.05, "interface_dipole_eV": 0.05, "shortest_distance_across_A": 0.08}, "definitions": {"valence_offset_eV": "The film's valence edge less the substrate's.", "conduction_offset_eV": "The film's conduction edge less the substrate's.", "work_of_separation_J_per_m2": "The energy to part the interface into two relaxed slabs, with the film still strained.", "shortest_distance_across_A": "The shortest distance between an atom of the substrate and one of the film.", "interface_dipole_eV": "How far joining raises the film's levels against the substrate's, from where a common vacuum level puts them.", "standard_errors": "Rough allowances for tied endings, a field in a slab, charge in r²SCAN's bands or a semimetal's gap on the k-mesh. They aren't statistical, and leave out the method's own error."}, "search": ["the learned potential PET-MAD, with D3's dispersion, relaxed 32 placings of 2 pairs of endings, and has a work of separation of 0.46 J/m² for this one", "Lu₂O₃ ends, before relaxing and in one cell of its face, in Lu₃O₃, LuO₃ at 0.4 Å, LuO₃ at 1.8 Å, Lu₃O₂ at 2.2 Å", "Cs₂SnCl₆ ends, before relaxing and in one cell of its face, in Cl₂, Cs₂SnCl₂ at 1.7 Å (the cut goes through a plane of Cl₄, and leaves it partly filled, with Cl₂)"], "other_endings": ["in the same DFT with Lu₂O₃ ending in LuO₃, Lu₃O₂ at 0.4 Å, O at 0.6 Å, Lu₃O₃ at 2.0 Å, which ranks 0.02 J/m² behind: valence offset −1.80 eV, conduction offset −3.59 eV, dipole +0.20 eV and work of separation 0.31 J/m², with a bare ionisation energy of 6.21 eV for Lu₂O₃ and Cl–Lu nearest across (its joined cell's furthest atom, of Cs, moved 0.38 Å)", "another pair of endings ties with the first, in this ranking or in the potential's alone, so its values could have come first"], "bonding": "shortest distance across 2.67 Å (Cl–Lu, the film's atom first); contacts within 1.17 times their covalent radii and 0.7 Å of both atoms' shortest: Cl–Lu 2.7 per nm² at 2.67–2.95 Å, Cs–O 2.0 per nm² at 3.19–3.57 Å, Cs–Lu 0.7 per nm² at 4.42 Å", "structure": {"cell_A": [[5.912, 8.36, 0.0], [-11.824, 8.36, 0.0], [0.0, 0.0, 50.4]], "symbols": "O Lu O O Lu Lu O O Lu O Lu O O O Lu Lu O O O Lu O Lu O O Lu Lu O O Lu O Lu O O O Lu Lu O O O Lu O Lu O O Lu Lu O O Lu O Lu O O O Lu Lu O O O Lu O Lu O O Lu Lu O O Lu O Lu O O O Lu Lu O O O Lu O Lu O O Lu Lu O O Lu O Lu O O O Lu Lu O O O Lu O Lu O O Lu Lu O O Lu O Lu O O O Lu Lu O O O Lu O Lu O O Lu Lu O O Lu O Lu O O O Lu Lu O O O Lu O Lu O O Lu Lu O O Lu O Lu O O O Lu Lu O O O Lu O Lu O O Lu Lu O O Lu O Lu O O O Lu Lu O O O Lu O Lu O O Lu Lu O O Lu O Lu O O O Lu Lu O O O Lu Cl Cl Cs Cs Sn Cl Cl Cl Cl Cl Cl Cs Cs Sn Cl Cl Cl Cl Cl Cl Cs Cs Sn Cl Cl Cl Cl Cl Cl Cs Cs Sn Cl Cl Cl Cl Cl Cl Cs Cs Sn Cl Cl Cl Cl Cl Cl Cs Cs Sn Cl Cl Cl Cl Cl Cl Cs Cs Sn Cl Cl Cl Cl Cl Cl Cs Cs Sn Cl Cl Cl Cl Cl Cl Cs Cs Sn Cl Cl Cl Cl Cl Cl Cs Cs Sn Cl Cl Cl Cl", "substrate_atoms": 200, "positions_from_the_learned_potential_A": [[0.83, 4.13, 6.83], [-7.64, 8.57, 7.06], [-8.11, 10.65, 6.91], [-5.39, 14.08, 7.05], [1.49, 2.15, 7.23], [4.46, 6.32, 7.27], [2.37, 6.75, 7.07], [-3.62, 10.23, 7.42], [-1.2, 4.03, 7.41], [-9.64, 8.37, 7.45], [1.67, 5.17, 8.5], [5.08, 7.59, 8.78], [-6.75, 9.13, 8.84], [-7.91, 13.41, 8.81], [-7.57, 11.25, 8.91], [-1.66, 7.02, 8.83], [-5.45, 11.64, 9.08], [2.0, 3.0, 9.11], [-0.44, 5.22, 9.07], [-4.6, 9.59, 9.17], [-0.72, 8.26, 10.43], [4.23, 6.41, 10.56], [1.97, 6.21, 10.51], [-0.43, 2.23, 10.7], [-4.42, 12.55, 10.77], [-7.4, 8.36, 10.79], [-5.46, 14.49, 10.85], [-7.89, 10.52, 11.01], [-10.14, 10.32, 11.0], [-5.19, 8.43, 11.11], [-1.28, 7.18, 12.36], [-5.46, 11.49, 12.44], [-7.9, 13.77, 12.44], [-0.45, 5.08, 12.52], [1.67, 5.5, 12.6], [-4.24, 9.68, 12.6], [1.98, 3.36, 12.68], [0.83, 7.59, 12.76], [-10.99, 9.13, 12.76], [-7.59, 11.63, 12.84], [3.79, 8.36, 14.09], [-4.63, 12.68, 14.17], [-2.25, 6.5, 14.18], [-8.16, 10.13, 14.33], [4.43, 6.27, 14.41], [1.48, 2.09, 14.41], [-0.7, 2.41, 14.5], [2.25, 6.04, 14.65], [1.67, 8.22, 14.65], [-6.74, 12.55, 14.73], [-4.24, 9.27, 15.98], [2.12, 3.41, 16.06], [-0.83, 4.95, 16.06], [-10.85, 9.18, 16.14], [-1.67, 7.04, 16.22], [-7.59, 11.22, 16.22], [0.45, 7.46, 16.3], [4.94, 7.13, 16.38], [-6.36, 9.41, 16.38], [1.28, 5.36, 16.46], [-6.62, 12.45, 17.71], [1.28, 2.23, 17.79], [-3.93, 10.41, 17.8], [2.51, 6.41, 17.95], [-7.39, 8.36, 18.03], [-1.48, 4.18, 18.03], [-8.42, 10.31, 18.12], [-1.98, 6.31, 18.27], [-7.19, 14.49, 18.27], [0.7, 4.27, 18.35], [-7.19, 11.37, 19.65], [0.42, 7.28, 19.66], [-10.84, 9.58, 19.71], [-6.36, 9.26, 19.78], [-4.23, 9.68, 19.84], [1.67, 5.47, 19.87], [4.93, 7.55, 19.92], [-5.05, 11.8, 20.01], [-8.03, 13.33, 20.01], [-1.7, 7.43, 20.08], [0.84, 4.11, 21.37], [-7.59, 8.46, 21.46], [-8.23, 10.63, 21.41], [-5.24, 14.33, 21.62], [1.44, 2.04, 21.79], [4.37, 6.31, 21.79], [2.2, 6.57, 21.74], [-3.66, 10.14, 21.88], [-1.33, 4.04, 22.08], [-9.72, 8.31, 22.07], [1.66, 4.97, 23.22], [5.16, 7.61, 23.55], [-6.78, 9.07, 23.33], [-8.0, 13.19, 23.11], [-7.64, 11.16, 23.41], [-1.66, 7.02, 23.4], [-5.55, 11.48, 23.27], [1.97, 2.86, 23.74], [-0.4, 5.38, 23.59], [-4.77, 9.5, 23.56], [-2.13, 12.49, 6.83], [1.23, 8.57, 7.06], [0.76, 10.65, 6.91], [-2.43, 5.72, 7.05], [-1.47, 10.51, 7.23], [-4.41, 6.32, 7.27], [-6.49, 6.75, 7.07], [-0.66, 1.87, 7.42], [-4.16, 12.39, 7.41], [-0.77, 8.37, 7.45], [-7.2, 5.17, 8.5], [-3.79, 7.59, 8.78], [2.12, 9.13, 8.84], [-4.96, 5.05, 8.81], [1.3, 11.25, 8.91], [-4.62, 15.38, 8.83], [-2.5, 3.28, 9.08], [-0.96, 11.36, 9.11], [-3.39, 13.58, 9.07], [-1.64, 1.23, 9.17], [-9.59, 8.26, 10.43], [-4.64, 6.41, 10.56], [-6.9, 6.21, 10.51], [-3.39, 10.59, 10.7], [-1.47, 4.19, 10.77], [1.47, 8.36, 10.79], [-2.51, 6.13, 10.85], [0.98, 10.52, 11.01], [-1.27, 10.32, 11.0], [3.67, 8.43, 11.11], [-4.24, 15.54, 12.36], [-2.51, 3.13, 12.44], [-4.94, 5.41, 12.44], [-3.4, 13.44, 12.52], [-7.19, 5.5, 12.6], [-1.28, 1.32, 12.6], [-0.97, 11.72, 12.68], [-8.04, 7.59, 12.76], [-2.12, 9.13, 12.76], [-4.63, 3.27, 12.84], [-5.08, 8.36, 14.09], [-1.67, 4.32, 14.17], [-5.21, 14.86, 14.18], [0.7, 10.13, 14.33], [-4.43, 6.27, 14.41], [-1.48, 10.45, 14.41], [-3.66, 10.77, 14.5], [-6.62, 6.04, 14.65], [-7.19, 8.22, 14.65], [-3.79, 4.18, 14.73], [-1.28, 0.91, 15.98], [-0.83, 11.77, 16.06], [-3.79, 13.31, 16.06], [-1.98, 9.18, 16.14], [-4.63, 15.4, 16.22], [1.28, 11.22, 16.22], [-8.42, 7.46, 16.3], [-3.93, 7.13, 16.38], [2.51, 9.41, 16.38], [-7.59, 5.36, 16.46], [-3.66, 4.09, 17.71], [-1.67, 10.59, 17.79], [-0.97, 2.05, 17.8], [-6.36, 6.41, 17.95], [1.48, 8.36, 18.03], [-4.43, 12.54, 18.03], [0.45, 10.31, 18.12], [-4.94, 14.68, 18.27], [-4.24, 6.13, 18.27], [-2.25, 12.63, 18.35], [-4.22, 3.02, 19.62], [-8.44, 7.3, 19.67], [-1.96, 9.56, 19.68], [2.52, 9.25, 19.76], [-1.28, 1.34, 19.86], [-7.17, 5.49, 19.85], [-3.94, 7.54, 19.93], [-2.1, 3.44, 20.04], [-5.07, 4.96, 20.01], [-4.65, 15.82, 20.08], [-2.07, 12.48, 21.34], [1.28, 8.47, 21.41], [0.69, 10.67, 21.4], [-2.28, 5.95, 21.62], [-1.49, 10.4, 21.74], [-4.47, 6.28, 21.83], [-6.64, 6.56, 21.74], [-0.77, 1.77, 21.95], [-4.25, 12.4, 21.97], [-0.83, 8.32, 22.01], [-1.28, 13.31, 23.16], [-3.71, 7.62, 23.46], [2.12, 9.1, 23.25], [-5.02, 4.89, 23.3], [1.25, 11.17, 23.4], [-4.65, 15.31, 23.37], [-2.52, 3.14, 23.59], [-0.93, 11.24, 23.65], [-3.32, 13.73, 23.61], [4.07, 9.48, 23.64], [-3.73, 10.66, 43.57], [-0.68, 8.51, 43.57], [-0.78, 11.6, 41.81], [-3.63, 7.57, 41.81], [0.75, 7.49, 41.91], [-0.67, 5.49, 41.84], [2.17, 9.5, 41.84], [-0.65, 8.48, 40.12], [-3.76, 10.69, 40.12], [-3.75, 4.41, 39.95], [-6.56, 6.39, 39.95], [-0.71, 5.42, 38.2], [2.22, 9.57, 38.2], [-5.16, 5.4, 38.19], [-0.66, 11.76, 38.19], [-3.75, 7.4, 38.19], [-6.57, 6.4, 36.46], [-3.74, 4.41, 36.45], [-3.74, 10.67, 36.27], [-0.66, 8.49, 36.27], [-0.72, 11.68, 34.53], [-3.68, 7.49, 34.53], [0.75, 7.49, 34.54], [-0.66, 5.49, 34.53], [2.17, 9.49, 34.54], [-0.66, 8.49, 32.8], [-3.74, 10.68, 32.8], [-3.74, 4.4, 32.61], [-6.57, 6.4, 32.61], [-0.71, 5.42, 30.93], [2.23, 9.59, 30.95], [-5.16, 5.4, 30.89], [-0.67, 11.75, 30.84], [-3.73, 7.4, 30.83], [-6.57, 6.4, 29.11], [-3.76, 4.38, 29.1], [-3.8, 10.62, 29.03], [-0.58, 8.59, 28.86], [-0.76, 11.7, 27.27], [-3.71, 7.42, 27.28], [0.79, 7.49, 27.16], [-0.67, 5.53, 27.16], [2.26, 9.51, 26.89], [-0.7, 8.55, 25.45], [-3.61, 10.6, 25.7], [2.18, 6.48, 43.57], [-6.6, 12.69, 43.57], [5.13, 7.42, 41.81], [2.28, 3.39, 41.81], [-5.16, 11.67, 41.91], [-6.58, 9.67, 41.84], [-3.75, 13.68, 41.84], [-6.56, 12.66, 40.12], [2.15, 6.51, 40.12], [-9.67, 8.59, 39.95], [-0.65, 2.21, 39.95], [-6.62, 9.6, 38.2], [-3.69, 13.75, 38.2], [0.75, 1.22, 38.19], [5.25, 7.58, 38.19], [2.16, 3.22, 38.19], [-0.66, 2.22, 36.46], [-9.65, 8.59, 36.45], [2.17, 6.49, 36.27], [-6.57, 12.67, 36.27], [5.19, 7.5, 34.53], [2.23, 3.31, 34.53], [-5.16, 11.67, 34.54], [-6.57, 9.67, 34.53], [-3.74, 13.67, 34.54], [-6.57, 12.67, 32.8], [2.17, 6.5, 32.8], [-9.65, 8.58, 32.61], [-0.66, 2.22, 32.61], [-6.65, 9.56, 30.97], [-3.68, 13.75, 30.97], [0.75, 1.22, 30.9], [5.24, 7.57, 30.89], [2.15, 3.23, 30.81], [-0.69, 2.19, 29.1], [-9.67, 8.58, 29.1], [2.18, 6.54, 28.93], [-6.63, 12.59, 29.11], [5.16, 7.4, 27.46], [2.09, 3.25, 27.15], [-5.21, 11.69, 27.35], [-6.6, 9.66, 27.07], [-3.75, 13.66, 27.3], [-6.65, 12.8, 25.74], [2.32, 6.43, 25.51]], "relaxed_positions_A": [[0.83, 4.13, 6.83], [-7.64, 8.57, 7.06], [-8.11, 10.65, 6.91], [-5.39, 14.08, 7.05], [1.49, 2.15, 7.23], [4.46, 6.32, 7.27], [2.37, 6.75, 7.07], [-3.62, 10.23, 7.42], [-1.2, 4.03, 7.41], [-9.64, 8.37, 7.45], [1.67, 5.17, 8.5], [5.08, 7.59, 8.78], [-6.75, 9.13, 8.84], [-7.91, 13.41, 8.81], [-7.57, 11.25, 8.91], [-1.66, 7.02, 8.83], [-5.45, 11.64, 9.08], [2.0, 3.0, 9.11], [-0.44, 5.22, 9.07], [-4.6, 9.59, 9.17], [-0.72, 8.26, 10.43], [4.23, 6.41, 10.56], [1.97, 6.21, 10.51], [-0.43, 2.23, 10.7], [-4.42, 12.55, 10.77], [-7.4, 8.36, 10.79], [-5.46, 14.49, 10.85], [-7.89, 10.52, 11.01], [-10.14, 10.32, 11.0], [-5.19, 8.43, 11.11], [-1.28, 7.18, 12.36], [-5.46, 11.49, 12.44], [-7.9, 13.77, 12.44], [-0.45, 5.08, 12.52], [1.67, 5.5, 12.6], [-4.24, 9.68, 12.6], [1.98, 3.36, 12.68], [0.83, 7.59, 12.76], [-10.99, 9.13, 12.76], [-7.59, 11.63, 12.84], [3.79, 8.36, 14.09], [-4.63, 12.68, 14.17], [-2.25, 6.5, 14.18], [-8.16, 10.13, 14.33], [4.43, 6.27, 14.41], [1.48, 2.09, 14.41], [-0.7, 2.41, 14.5], [2.25, 6.04, 14.65], [1.67, 8.22, 14.65], [-6.74, 12.55, 14.73], [-4.24, 9.27, 15.98], [2.12, 3.41, 16.06], [-0.83, 4.95, 16.06], [-10.85, 9.18, 16.14], [-1.67, 7.04, 16.22], [-7.59, 11.22, 16.22], [0.45, 7.46, 16.3], [4.94, 7.13, 16.38], [-6.36, 9.41, 16.38], [1.28, 5.36, 16.46], [-6.62, 12.45, 17.71], [1.28, 2.23, 17.79], [-3.93, 10.41, 17.8], [2.51, 6.41, 17.95], [-7.39, 8.36, 18.03], [-1.48, 4.18, 18.03], [-8.42, 10.31, 18.12], [-1.98, 6.31, 18.27], [-7.19, 14.49, 18.27], [0.7, 4.27, 18.35], [-7.19, 11.37, 19.6], [0.43, 7.29, 19.65], [-10.86, 9.58, 19.7], [-6.36, 9.26, 19.77], [-4.23, 9.68, 19.81], [1.69, 5.49, 19.83], [4.94, 7.55, 19.92], [-5.06, 11.8, 19.99], [-8.01, 13.33, 20.01], [-1.7, 7.45, 20.05], [0.85, 4.12, 21.34], [-7.6, 8.47, 21.4], [-8.23, 10.64, 21.35], [-5.23, 14.34, 21.58], [1.45, 2.06, 21.71], [4.38, 6.3, 21.74], [2.22, 6.58, 21.7], [-3.64, 10.19, 21.84], [-1.3, 4.05, 22.0], [-9.72, 8.33, 22.01], [1.66, 4.99, 23.13], [5.19, 7.64, 23.52], [-6.79, 9.11, 23.27], [-8.0, 13.24, 23.13], [-7.62, 11.2, 23.3], [-1.67, 7.01, 23.31], [-5.52, 11.51, 23.22], [2.0, 2.87, 23.67], [-0.38, 5.4, 23.52], [-4.78, 9.52, 23.46], [-2.13, 12.49, 6.83], [1.23, 8.57, 7.06], [0.76, 10.65, 6.91], [-2.43, 5.72, 7.05], [-1.47, 10.51, 7.23], [-4.41, 6.32, 7.27], [-6.49, 6.75, 7.07], [-0.66, 1.87, 7.42], [-4.16, 12.39, 7.41], [-0.77, 8.37, 7.45], [-7.2, 5.17, 8.5], [-3.79, 7.59, 8.78], [2.12, 9.13, 8.84], [-4.96, 5.05, 8.81], [1.3, 11.25, 8.91], [-4.62, 15.38, 8.83], [-2.5, 3.28, 9.08], [-0.96, 11.36, 9.11], [-3.39, 13.58, 9.07], [-1.64, 1.23, 9.17], [-9.59, 8.26, 10.43], [-4.64, 6.41, 10.56], [-6.9, 6.21, 10.51], [-3.39, 10.59, 10.7], [-1.47, 4.19, 10.77], [1.47, 8.36, 10.79], [-2.51, 6.13, 10.85], [0.98, 10.52, 11.01], [-1.27, 10.32, 11.0], [3.67, 8.43, 11.11], [-4.24, 15.54, 12.36], [-2.51, 3.13, 12.44], [-4.94, 5.41, 12.44], [-3.4, 13.44, 12.52], [-7.19, 5.5, 12.6], [-1.28, 1.32, 12.6], [-0.97, 11.72, 12.68], [-8.04, 7.59, 12.76], [-2.12, 9.13, 12.76], [-4.63, 3.27, 12.84], [-5.08, 8.36, 14.09], [-1.67, 4.32, 14.17], [-5.21, 14.86, 14.18], [0.7, 10.13, 14.33], [-4.43, 6.27, 14.41], [-1.48, 10.45, 14.41], [-3.66, 10.77, 14.5], [-6.62, 6.04, 14.65], [-7.19, 8.22, 14.65], [-3.79, 4.18, 14.73], [-1.28, 0.91, 15.98], [-0.83, 11.77, 16.06], [-3.79, 13.31, 16.06], [-1.98, 9.18, 16.14], [-4.63, 15.4, 16.22], [1.28, 11.22, 16.22], [-8.42, 7.46, 16.3], [-3.93, 7.13, 16.38], [2.51, 9.41, 16.38], [-7.59, 5.36, 16.46], [-3.66, 4.09, 17.71], [-1.67, 10.59, 17.79], [-0.97, 2.05, 17.8], [-6.36, 6.41, 17.95], [1.48, 8.36, 18.03], [-4.43, 12.54, 18.03], [0.45, 10.31, 18.12], [-4.94, 14.68, 18.27], [-4.24, 6.13, 18.27], [-2.25, 12.63, 18.35], [-4.22, 3.01, 19.58], [-8.44, 7.3, 19.67], [-1.97, 9.57, 19.68], [2.51, 9.26, 19.74], [-1.29, 1.33, 19.82], [-7.16, 5.5, 19.82], [-3.93, 7.55, 19.92], [-2.11, 3.43, 20.02], [-5.06, 4.97, 20.01], [-4.66, 15.83, 20.04], [-2.06, 12.49, 21.32], [1.28, 8.47, 21.37], [0.68, 10.66, 21.35], [-2.28, 5.96, 21.58], [-1.48, 10.41, 21.68], [-4.47, 6.29, 21.75], [-6.63, 6.58, 21.7], [-0.75, 1.81, 21.88], [-4.23, 12.41, 21.91], [-0.83, 8.33, 21.98], [-1.27, 13.33, 23.09], [-3.71, 7.64, 23.41], [2.14, 9.14, 23.18], [-5.01, 4.9, 23.24], [1.27, 11.2, 23.29], [-4.63, 15.33, 23.29], [-2.49, 3.16, 23.52], [-0.9, 11.25, 23.62], [-3.29, 13.76, 23.54], [4.09, 9.51, 23.53], [-3.77, 10.6, 43.44], [-0.72, 8.45, 43.44], [-0.82, 11.55, 41.68], [-3.67, 7.52, 41.68], [0.71, 7.44, 41.77], [-0.71, 5.44, 41.71], [2.13, 9.45, 41.71], [-0.69, 8.43, 39.99], [-3.8, 10.63, 39.98], [-3.79, 4.36, 39.82], [-6.6, 6.34, 39.82], [-0.75, 5.37, 38.07], [2.18, 9.51, 38.07], [-5.2, 5.35, 38.06], [-0.7, 11.71, 38.06], [-3.79, 7.35, 38.06], [-6.61, 6.35, 36.33], [-3.78, 4.35, 36.32], [-3.78, 10.62, 36.14], [-0.7, 8.44, 36.14], [-0.76, 11.62, 34.4], [-3.72, 7.43, 34.4], [0.71, 7.44, 34.4], [-0.7, 5.44, 34.4], [2.13, 9.44, 34.4], [-0.7, 8.44, 32.67], [-3.78, 10.62, 32.67], [-3.78, 4.35, 32.48], [-6.61, 6.35, 32.48], [-0.75, 5.37, 30.73], [2.18, 9.53, 30.75], [-5.2, 5.34, 30.74], [-0.7, 11.71, 30.75], [-3.78, 7.33, 30.72], [-6.61, 6.33, 29.0], [-3.79, 4.33, 28.99], [-3.8, 10.58, 29.0], [-0.66, 8.5, 28.79], [-0.79, 11.64, 26.97], [-3.78, 7.29, 26.96], [0.74, 7.43, 27.09], [-0.7, 5.47, 27.11], [2.18, 9.45, 27.0], [-0.69, 8.52, 25.41], [-3.69, 10.52, 25.68], [2.15, 6.42, 43.44], [-6.64, 12.63, 43.44], [5.09, 7.37, 41.68], [2.24, 3.33, 41.68], [-5.2, 11.62, 41.77], [-6.62, 9.62, 41.71], [-3.79, 13.63, 41.71], [-6.6, 12.61, 39.99], [2.11, 6.45, 39.98], [-9.7, 8.54, 39.82], [-0.69, 2.16, 39.82], [-6.66, 9.55, 38.07], [-3.73, 13.7, 38.07], [0.71, 1.17, 38.06], [5.21, 7.53, 38.06], [2.13, 3.17, 38.06], [-0.7, 2.17, 36.33], [-9.69, 8.53, 36.32], [2.13, 6.44, 36.14], [-6.61, 12.62, 36.14], [5.15, 7.44, 34.4], [2.19, 3.25, 34.4], [-5.2, 11.62, 34.4], [-6.61, 9.62, 34.4], [-3.78, 13.62, 34.4], [-6.61, 12.62, 32.67], [2.13, 6.44, 32.67], [-9.69, 8.53, 32.48], [-0.7, 2.17, 32.48], [-6.69, 9.5, 30.79], [-3.71, 13.7, 30.8], [0.71, 1.17, 30.75], [5.21, 7.53, 30.78], [2.11, 3.16, 30.72], [-0.72, 2.14, 29.0], [-9.72, 8.52, 29.0], [2.13, 6.46, 28.86], [-6.64, 12.57, 29.09], [5.12, 7.32, 27.23], [2.01, 3.15, 26.84], [-5.26, 11.6, 27.32], [-6.63, 9.57, 27.2], [-3.82, 13.59, 27.26], [-6.73, 12.64, 25.71], [2.28, 6.44, 25.46]], "largest_force_eV_per_A": 0.068}, "notes_on_the_results": {"known_limit": "Where our DFT code holds a lanthanide's 4f shell in the core, it uses pslibrary's PAW files with an added f projector. That projector was set by agreement with VASP, so a repeat in VASP isn't wholly independent. Our DFT code often warns that a k-mesh, which is shifted off Γ, lacks the crystal's symmetry. For 107 bulk crystals with that warning, the HSE06 gaps were within 0.1 eV of VASP's. Its effect on the slabs is untested. ", "warnings": ["Cs₂SnCl₆'s bare levels, and so the dipole, are those of its partly filled plane, and may be far from a real surface's. So may the line-up, where the crystals hardly bond."]}, "run_times": ["structure search with the learned potential PET-MAD and D3 (290 atoms): 883 s on 16 vCPUs (AMD EPYC).", "r²SCAN+rVV10 potentials and edges of a bulk crystal in our DFT code (40 atoms): 13 s on 16 vCPUs (AMD EPYC).", "HSE06 band edges of a bulk crystal in our DFT code (40 atoms): 102 s on 60 vCPUs (AMD EPYC).", "r²SCAN+rVV10 potentials and edges of a bulk crystal in our DFT code (9 atoms): 6 s on 16 vCPUs (AMD EPYC).", "HSE06 band edges of a bulk crystal in our DFT code (9 atoms): 10 s on 16 vCPUs (AMD EPYC).", "r²SCAN+rVV10 relaxation of a slab in our DFT code, 2 runs (290 atoms): 3,394 to 4,068 s each on 60 vCPUs (AMD EPYC).", "r²SCAN+rVV10 single point of a slab in our DFT code, 2 runs (290 atoms): 661 to 956 s each on 60 vCPUs (AMD EPYC).", "r²SCAN+rVV10 relaxation of a slab in our DFT code, 2 runs (200 atoms): 1,657 to 1,752 s each on 16 vCPUs (AMD EPYC).", "r²SCAN+rVV10 single point of a slab in our DFT code, 2 runs (200 atoms): 428 to 1,178 s each on 16 vCPUs (AMD EPYC, Intel Xeon).", "r²SCAN+rVV10 relaxation of a slab in our DFT code (90 atoms): 75 s on 16 vCPUs (AMD EPYC).", "r²SCAN+rVV10 single point of a slab in our DFT code (90 atoms): 28 s on 16 vCPUs (AMD EPYC)."]}